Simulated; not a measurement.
{"series": "The cleavage of rock-salt TiN on (1 0 0), with guests on Ti sites, 1 in 4 cells", "what_changes": "the guest", "about": "These values are gathered from the members' own records, and the series may have further members that aren't given here. A pair of members is compared in the methods that have both. The methods disagree on it if two put it in opposite orders, each by more than any stated margin, and it's otherwise too close to tell if one is within that margin. Signs are counted likewise. A percentage is null where the mean size is within the margin. Agreement between methods doesn't show that they're right.", "quantities": [{"quantity": "the change in the relaxed work of separation, in eV for each guest", "methods_and_checks": ["The work of separation is the energy to part the crystal at a cut, per unit area, and so is the sum of the two new faces' energies. The rigid one moves the two sides apart with no atom relaxed, and the traction is its slope with the opening. The relaxed work's change for each guest is the guest's energy on the new face less that in the crystal, which is the segregation energy in Rice and Wang's theory of embrittlement. A negative one weakens the crystal. The number of guests is fixed, as in a fast fracture, and every cell is neutral. r²SCAN relaxed a member in VASP 6.6.1 (a patched build), and any other functional is a single point on its structures, strained to its own lattice but for HSE06 and r²SCAN+rVV10. Values of this sort haven't been checked against measurements."], "members": [{"member": "Al", "r2SCAN": 0.19, "PBEsol": 0.16, "RPBE": 0.22, "r2SCAN+rVV10": 0.15}, {"member": "Si", "r2SCAN": 0.09, "PBEsol": 0.1, "RPBE": 0.13, "r2SCAN+rVV10": 0.06}, {"member": "Sc", "r2SCAN": -0.37, "PBEsol": -0.35, "RPBE": -0.31, "r2SCAN+rVV10": -0.4}, {"member": "V", "note": "From either of two starts, a single point for PBEsol's value kept under half the moments of the state that it repeats, so it may be another magnetic state's.", "r2SCAN": 0.14, "PBEsol": 0.15, "RPBE": 0.13, "r2SCAN+rVV10": 0.13}, {"member": "Cr", "r2SCAN": -0.16, "PBEsol": 0.05, "RPBE": -0.09, "r2SCAN+rVV10": -0.16}, {"member": "Mn", "PBEsol": -0.37, "RPBE": -0.42, "r2SCAN+rVV10": -0.53}, {"member": "Fe", "r2SCAN": -0.2, "PBEsol": -0.2, "RPBE": -0.19, "r2SCAN+rVV10": -0.21}, {"member": "Co", "r2SCAN": -0.16, "PBEsol": -0.16, "RPBE": -0.16, "r2SCAN+rVV10": -0.17}, {"member": "Ni", "r2SCAN": -0.03, "r2SCAN+rVV10": -0.04}, {"member": "Cu", "r2SCAN": -0.51, "PBEsol": -0.49, "RPBE": -0.53}, {"member": "Zr", "r2SCAN": -0.53, "PBEsol": -0.49, "RPBE": -0.44, "r2SCAN+rVV10": -0.54}, {"member": "Nb", "r2SCAN": -0.21, "PBEsol": -0.19, "RPBE": -0.2, "r2SCAN+rVV10": -0.2}, {"member": "Mo", "r2SCAN": -0.05, "PBEsol": -0.06, "RPBE": -0.07, "r2SCAN+rVV10": -0.04}, {"member": "Ru", "note": "With the guest, the forces on the slab's held middle reach 1.3 eV/Å, so a thicker slab may give a lower change.", "r2SCAN": -0.51, "PBEsol": -0.4, "RPBE": -0.46, "r2SCAN+rVV10": -0.48}, {"member": "Pd", "r2SCAN": -1.56, "PBEsol": -1.54, "RPBE": -1.48, "r2SCAN+rVV10": -1.56}, {"member": "Hf", "r2SCAN": -0.38, "PBEsol": -0.39, "RPBE": -0.35, "r2SCAN+rVV10": -0.38}, {"member": "Ta", "r2SCAN": -0.22, "PBEsol": -0.2, "RPBE": -0.21, "r2SCAN+rVV10": -0.2}, {"member": "W", "note": "From either of two starts, a single point for PBEsol's value kept under half the moments of the state that it repeats, so it may be another magnetic state's.", "r2SCAN": -0.15, "PBEsol": -0.15, "RPBE": -0.17, "r2SCAN+rVV10": -0.12}, {"member": "Ir", "note": "From either of two starts, a single point for PBEsol's value kept under half the moments of the state that it repeats, so it may be another magnetic state's. From either of two starts, a single point for RPBE's value kept under half the moments of the state that it repeats, so it may be another magnetic state's. With the guest, the forces on the slab's held middle reach 1.8 eV/Å, so a thicker slab may give a lower change.", "r2SCAN": -1.28, "PBEsol": -1.15, "RPBE": -1.22, "r2SCAN+rVV10": -1.23}, {"member": "Pt", "r2SCAN": -2.06, "PBEsol": -2.08, "RPBE": -1.88, "r2SCAN+rVV10": -2.05}]}, {"quantity": "the change in the peak of the rigid traction, in per cent", "methods_and_checks": ["The work of separation is the energy to part the crystal at a cut, per unit area, and so is the sum of the two new faces' energies. The rigid one moves the two sides apart with no atom relaxed, and the traction is its slope with the opening. The relaxed work's change for each guest is the guest's energy on the new face less that in the crystal, which is the segregation energy in Rice and Wang's theory of embrittlement. A negative one weakens the crystal. The number of guests is fixed, as in a fast fracture, and every cell is neutral. r²SCAN relaxed a member in VASP 6.6.1 (a patched build), and any other functional is a single point on its structures, strained to its own lattice but for HSE06 and r²SCAN+rVV10. Values of this sort haven't been checked against measurements."], "members": [{"member": "Al", "r2SCAN": -0.3, "PBEsol": -1.3, "RPBE": -0.5, "r2SCAN+rVV10": -0.5}, {"member": "Si", "r2SCAN": 3.6, "PBEsol": 2.6, "RPBE": 3.4, "r2SCAN+rVV10": 3.1}, {"member": "Sc", "r2SCAN": -6.0, "PBEsol": -6.0, "RPBE": -7.1, "r2SCAN+rVV10": -5.7}, {"member": "V", "note": "From either of two starts, a single point for PBEsol's value kept under half the moments of the state that it repeats, so it may be another magnetic state's.", "r2SCAN": 1.1, "PBEsol": 3.9, "RPBE": 2.5, "r2SCAN+rVV10": 1.0}, {"member": "Cr", "r2SCAN": -1.0, "PBEsol": -0.2, "RPBE": -1.7, "r2SCAN+rVV10": -0.9}, {"member": "Mn", "r2SCAN": -8.9, "PBEsol": -8.4, "RPBE": -9.8, "r2SCAN+rVV10": -8.4}, {"member": "Fe", "r2SCAN": -3.6, "PBEsol": -3.4, "RPBE": -4.0, "r2SCAN+rVV10": -3.4}, {"member": "Co", "r2SCAN": -4.1, "PBEsol": -4.0, "RPBE": -4.8, "r2SCAN+rVV10": -3.8}, {"member": "Ni", "r2SCAN": -6.0, "PBEsol": -10.3, "RPBE": -11.3, "r2SCAN+rVV10": -5.7}, {"member": "Cu", "r2SCAN": -9.1, "PBEsol": -9.0, "RPBE": -10.3, "r2SCAN+rVV10": -8.5}, {"member": "Zr", "r2SCAN": -7.4, "PBEsol": -6.8, "RPBE": -7.7, "r2SCAN+rVV10": -6.9}, {"member": "Nb", "r2SCAN": 1.4, "PBEsol": 1.7, "RPBE": 2.0, "r2SCAN+rVV10": 1.4}, {"member": "Mo", "r2SCAN": 3.7, "PBEsol": 4.7, "RPBE": 5.0, "r2SCAN+rVV10": 3.5}, {"member": "Ru", "note": "With the guest, the forces on the slab's held middle reach 1.3 eV/Å, so a thicker slab may give a lower change.", "r2SCAN": -4.3, "PBEsol": -5.0, "RPBE": -6.6, "r2SCAN+rVV10": -3.9}, {"member": "Pd", "r2SCAN": -24.8, "PBEsol": -23.3, "RPBE": -27.8, "r2SCAN+rVV10": -23.3}, {"member": "Hf", "r2SCAN": -5.7, "PBEsol": -5.8, "RPBE": -6.6, "r2SCAN+rVV10": -5.3}, {"member": "Ta", "r2SCAN": 0.9, "PBEsol": 0.6, "RPBE": 0.8, "r2SCAN+rVV10": 0.9}, {"member": "W", "note": "From either of two starts, a single point for PBEsol's value kept under half the moments of the state that it repeats, so it may be another magnetic state's.", "r2SCAN": 5.7, "PBEsol": 6.0, "RPBE": 6.8, "r2SCAN+rVV10": 5.5}, {"member": "Ir", "note": "From either of two starts, a single point for PBEsol's value kept under half the moments of the state that it repeats, so it may be another magnetic state's. From either of two starts, a single point for RPBE's value kept under half the moments of the state that it repeats, so it may be another magnetic state's. With the guest, the forces on the slab's held middle reach 1.8 eV/Å, so a thicker slab may give a lower change.", "r2SCAN": -9.4, "PBEsol": -10.0, "RPBE": -12.5, "r2SCAN+rVV10": -8.7}, {"member": "Pt", "r2SCAN": -23.7, "PBEsol": -22.3, "RPBE": -26.2, "r2SCAN+rVV10": -22.3}], "agreement": {"margin": 1.0, "all methods": {"on_each_member's_sign": {"agree": 16, "disagree": 0, "too_close_to_tell": 4}, "on_each_pair's_order": {"agree": 163, "disagree": 5, "too_close_to_tell": 22}}, "PBEsol against r2SCAN": {"on_each_member's_sign": {"agree": 17, "disagree": 0, "too_close_to_tell": 3}, "on_each_pair's_order": {"agree": 163, "disagree": 4, "too_close_to_tell": 23}, "mean_difference": 0.08, "mean_absolute_difference_as_percent_of_the_mean_size": 13.5, "mean_absolute_difference_in_changes_between_members_as_percent_of_their_mean_size": 16.3}, "RPBE against r2SCAN": {"on_each_member's_sign": {"agree": 17, "disagree": 0, "too_close_to_tell": 3}, "on_each_pair's_order": {"agree": 169, "disagree": 2, "too_close_to_tell": 19}, "mean_difference": -0.925, "mean_absolute_difference_as_percent_of_the_mean_size": 20.9, "mean_absolute_difference_in_changes_between_members_as_percent_of_their_mean_size": 21.3}, "r2SCAN+rVV10 against r2SCAN": {"on_each_member's_sign": {"agree": 16, "disagree": 0, "too_close_to_tell": 4}, "on_each_pair's_order": {"agree": 175, "disagree": 0, "too_close_to_tell": 15}, "mean_difference": 0.3, "mean_absolute_difference_as_percent_of_the_mean_size": 6.4, "mean_absolute_difference_in_changes_between_members_as_percent_of_their_mean_size": 6.4}}}]}